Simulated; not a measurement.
{"material": "Pa-3 ZnSe₂(100) on P-3m1 Mg₃Nb₆O₁₁(01-12)", "family": "junctions of semiconductors and insulators", "design": {"substrate": "Mg3Nb6O11", "film": "ZnSe2", "fit": 1}, "method": "One abrupt interface between two stoichiometric slabs in vacuum, at 0 K, with the film strained to the substrate. Indices are on the axes of each space group's standard setting. Each crystal was relaxed beforehand in r²SCAN+rVV10 in VASP. The learned potential PET-MAD ranked its faces and endings, and with D3 chose the arrangement, and but for magnetic metals and some other magnets set the film's thinning and inner displacements and each slab's far face, which DFT holds as they are. r²SCAN+rVV10 in our DFT code (PAW, 480 eV, dipole correction) relaxed up to 6 Å on each side of the interface, and the same atoms of each slab alone, for up to three pairs of endings. The values are those of the pair with the highest work of separation less the cost of its two cuts, which is the potential's less what the bare slabs gain in DFT. Band edges are those of the unstrained bulk crystals in HSE06, plus any spin–orbit shift from r²SCAN in VASP, lined up by the atoms' potentials in each slab's middle, and followed to the interface along any field there.", "check_against_measurements": {"summary": "The valence offsets were compared with published measurements on 103 pairs, whatever face was measured, and the conduction offsets on 40, many of them derived from measured gaps. They were 0.91 and 0.93 eV off (root mean square). Half of the valence offsets were within 0.38 eV, but 19 missed by over 1 eV, and the worst by 3.9 eV. Sorted afterwards, those with a face that is said to be made neutral by a partly filled plane, or with a warning of a field, did no better than predicting no change, and those with a gap of over 6 eV were about 1.2 eV off. The work and the dipole are unchecked. About a fifth of the library was added after this comparison: most of its magnets, ordered alloys and semimetals, every crystal of over 24 atoms, and those with Pr, Nd or a noble gas.", "properties": {"valence offset": {"bar": "missed, with a mean error in a change of 0.92 eV, against a bar of 0.35 and 1.76 for predicting no change", "least_change_taken_as_resolved": "0.95 eV"}, "conduction offset": {"bar": "missed, with a mean error in a change of 0.70 eV, against a bar of 0.35 and 1.42 for predicting no change", "least_change_taken_as_resolved": "0.95 eV"}}}, "warnings": ["Nothing tests how far the two crystals would react in time, or whether this interface could be grown. Other faces, endings or oxygen contents can give very different values."], "caution": "Some of these results are doubtful; see the notes after them.", "substrate": {"formula": "Mg3Nb6O11", "space_group": "P-3m1", "lattice_lengths_A": [6.031, 6.031, 7.445], "face": "(01-12)", "cells_in_the_ending": 1, "outer_planes_before_relaxing": "O, NbO₂ at 0.5 Å, MgNb₂O₂ at 1.0 Å, MgO at 1.5 Å (the cut goes through a plane of O₂, and leaves it partly filled, with O)", "on_the_relaxed_bare_face": "each element's outermost atom lies at a depth of 0.0 Å for O, 0.9 Å for Nb and 1.4 Å for Mg", "hse06_gap_eV": 1.18, "r2scan_rvv10_gap_without_spin_orbit_coupling_eV": 0.48, "spin_orbit_coupling_included": true, "bare_ionisation_energy_eV": 3.84, "bare_electron_affinity_eV": 2.66}, "film": {"formula": "ZnSe2", "space_group": "Pa-3", "lattice_lengths_A": [6.28, 6.28, 6.28], "face": "(100)", "cells_in_the_ending": 1, "outer_planes_before_relaxing": "Se₂, Zn₂ at 0.7 Å, Se₂ at 1.4 Å", "on_the_relaxed_bare_face": "each element's outermost atom lies at a depth of 0.0 Å for Se and 1.0 Å for Zn", "note": "The lattice lengths are the unstrained crystal's, and the bare levels the strained film's.", "hse06_gap_eV": 1.65, "r2scan_rvv10_gap_without_spin_orbit_coupling_eV": 1.12, "spin_orbit_coupling_included": true, "bare_ionisation_energy_eV": 5.31, "bare_electron_affinity_eV": 3.66}, "fit": "2 cells of ZnSe₂(100) on 1 of Mg₃Nb₆O₁₁(01-12), with [010] along [2-1-10], in 77.4 Å² and 256 atoms; the film is strained by +2.1% and −4.0% in the plane and +1.7% along its normal", "values": {"valence_offset_eV": -0.17, "conduction_offset_eV": 0.3, "work_of_separation_J_per_m2": 2.03, "shortest_distance_across_A": 2.55, "interface_dipole_eV": 1.3, "alignment": "straddling (type I), with the lower conduction edge in Mg₃Nb₆O₁₁ and the higher valence edge in Mg₃Nb₆O₁₁"}, "standard_errors": {}, "definitions": {"valence_offset_eV": "The film's valence edge less the substrate's.", "conduction_offset_eV": "The film's conduction edge less the substrate's.", "work_of_separation_J_per_m2": "The energy to part the interface into two relaxed slabs, with the film still strained.", "shortest_distance_across_A": "The shortest distance between an atom of the substrate and one of the film.", "interface_dipole_eV": "How far joining raises the film's levels against the substrate's, from where a common vacuum level puts them."}, "search": ["the learned potential PET-MAD, with D3's dispersion, relaxed 32 placings, and has a work of separation of 1.79 J/m² for this one", "Mg₃Nb₆O₁₁ ends, before relaxing and in one cell of its face, in O, NbO₂ at 0.5 Å, MgNb₂O₂ at 1.0 Å, MgO at 1.5 Å (the cut goes through a plane of O₂, and leaves it partly filled, with O)", "ZnSe₂ ends, before relaxing and in one cell of its face, in Se₂, Zn₂ at 0.7 Å, Se₂ at 1.4 Å"], "other_endings": [], "bonding": "shortest distance across 2.55 Å (Se–Nb, the film's atom first); contacts within 1.17 times their covalent radii and 0.7 Å of both atoms' shortest: Se–Nb 12.9 per nm² at 2.55–3.30 Å, Se–Mg 2.6 per nm² at 2.66–2.70 Å", "structure": {"cell_A": [[6.031, 0.0, 0.0], [0.0, 12.828, 0.0], [0.0, 0.0, 64.0]], "symbols": "O Nb O O O O Mg Nb Nb Mg O Nb Nb Mg O O O O Nb O O Nb O O O O Mg Nb Nb Mg O Nb Nb Mg O O O O Nb O O Nb O O O O Mg Nb Nb Mg O Nb Nb Mg O O O O Nb O O Nb O O O O Mg Nb Nb Mg O Nb Nb Mg O O O O Nb O O Nb O O O O Mg Nb Nb Mg O Nb Nb Mg O O O O Nb O O Nb O O O O Mg Nb Nb Mg O Nb Nb Mg O O O O Nb O O Nb O O O O Mg Nb Nb Mg O Nb Nb Mg O O O O Nb O O Nb O O O O Mg Nb Nb Mg O Nb Nb Mg O O O O Nb O Se Se Zn Zn Se Se Se Se Zn Zn Se Se Se Se Zn Zn Se Se Se Se Zn Zn Se Se Se Se Zn Zn Se Se Se Se Zn Zn Se Se Se Se Zn Zn Se Se Se Se Zn Zn Se Se Se Se Zn Zn Se Se Se Se Zn Zn Se Se Se Se Zn Zn Se Se Se Se Zn Zn Se Se Se Se Zn Zn Se Se Se Se Zn Zn Se Se Se Se Zn Zn Se Se Se Se Zn Zn Se Se", "substrate_atoms": 160, "positions_from_the_learned_potential_A": [[4.23, 0.02, 7.13], [3.43, 1.43, 7.97], [5.87, 7.95, 7.55], [2.78, 7.93, 7.84], [4.62, 2.85, 8.14], [1.88, 2.59, 7.96], [0.03, 6.27, 8.45], [1.24, 9.32, 8.27], [4.45, 9.07, 8.35], [3.07, 4.15, 8.67], [3.0, 10.58, 8.46], [4.8, 11.73, 8.94], [1.49, 11.81, 9.26], [0.26, 2.42, 9.13], [1.62, 5.46, 9.15], [4.42, 5.56, 9.16], [3.1, 0.52, 9.61], [0.12, 0.47, 9.56], [2.97, 6.94, 9.79], [1.4, 8.35, 10.11], [4.49, 8.43, 10.21], [6.01, 9.9, 10.57], [3.02, 3.51, 10.62], [0.04, 3.5, 10.78], [1.43, 11.3, 11.19], [4.6, 11.35, 11.03], [3.03, 1.65, 11.26], [4.41, 4.95, 11.23], [1.64, 4.95, 11.24], [6.0, 12.73, 11.67], [6.02, 6.28, 11.62], [1.61, 7.58, 12.16], [4.39, 7.57, 12.17], [3.08, 10.94, 12.26], [4.62, 1.27, 12.26], [1.4, 1.27, 12.25], [6.01, 9.03, 12.59], [3.02, 9.02, 12.73], [0.0, 2.68, 12.86], [4.52, 4.15, 13.21], [1.51, 4.15, 13.21], [3.02, 5.63, 13.56], [0.0, 12.11, 13.68], [3.02, 12.08, 13.84], [4.43, 7.03, 14.15], [1.6, 7.03, 14.15], [0.0, 10.19, 14.17], [1.4, 0.71, 14.26], [4.63, 0.71, 14.26], [3.02, 8.44, 14.72], [3.02, 2.03, 14.72], [4.63, 3.34, 15.18], [1.4, 3.34, 15.18], [6.03, 6.69, 15.27], [1.6, 9.85, 15.3], [4.43, 9.85, 15.3], [3.02, 4.8, 15.61], [0.0, 4.77, 15.76], [3.02, 11.25, 15.89], [1.51, 12.73, 16.24], [4.52, 12.73, 16.24], [6.03, 1.37, 16.59], [3.02, 7.86, 16.72], [6.03, 7.83, 16.87], [1.41, 2.78, 17.18], [4.62, 2.78, 17.18], [3.02, 5.93, 17.21], [4.41, 9.28, 17.29], [1.62, 9.28, 17.29], [0.0, 4.19, 17.75], [0.0, 10.6, 17.75], [1.62, 11.92, 18.22], [4.41, 11.92, 18.22], [3.02, 2.44, 18.3], [4.62, 5.6, 18.33], [1.41, 5.6, 18.33], [0.0, 0.54, 18.64], [3.02, 0.52, 18.79], [0.0, 7.0, 18.92], [4.52, 8.47, 19.27], [1.51, 8.47, 19.27], [3.02, 9.95, 19.62], [0.0, 3.6, 19.75], [3.02, 3.58, 19.9], [4.43, 11.35, 20.21], [1.6, 11.35, 20.21], [0.0, 1.68, 20.24], [1.4, 5.03, 20.33], [4.63, 5.03, 20.33], [3.02, 12.76, 20.79], [3.02, 6.35, 20.79], [4.63, 7.67, 21.25], [1.4, 7.67, 21.25], [6.03, 11.01, 21.34], [1.6, 1.34, 21.36], [4.43, 1.34, 21.36], [3.02, 9.12, 21.67], [0.0, 9.09, 21.83], [3.02, 2.74, 21.95], [1.51, 4.22, 22.3], [4.52, 4.22, 22.3], [6.03, 5.69, 22.65], [3.02, 12.18, 22.78], [6.03, 12.15, 22.93], [1.41, 7.1, 23.25], [4.62, 7.1, 23.25], [3.02, 10.25, 23.27], [4.41, 0.77, 23.36], [1.62, 0.77, 23.36], [0.0, 8.51, 23.82], [0.0, 2.09, 23.82], [1.62, 3.41, 24.28], [4.41, 3.41, 24.28], [3.02, 6.76, 24.37], [4.62, 9.92, 24.39], [1.41, 9.92, 24.39], [0.0, 4.86, 24.7], [3.02, 4.84, 24.86], [0.0, 11.32, 24.98], [4.52, 12.79, 25.33], [1.51, 12.79, 25.33], [3.02, 1.44, 25.68], [6.02, 7.89, 25.81], [3.01, 7.85, 26.01], [4.43, 2.85, 26.29], [1.6, 2.85, 26.29], [6.02, 5.96, 26.38], [1.39, 9.33, 26.36], [4.63, 9.33, 26.37], [3.02, 4.22, 26.94], [3.01, 10.65, 26.81], [4.63, 11.99, 27.27], [1.41, 12.0, 27.28], [0.01, 2.56, 27.47], [1.57, 5.58, 27.55], [4.44, 5.61, 27.59], [3.05, 0.62, 27.72], [6.03, 0.59, 27.79], [2.99, 7.0, 28.08], [1.46, 8.48, 28.33], [4.51, 8.51, 28.37], [6.02, 10.05, 28.64], [3.03, 3.68, 28.96], [5.97, 3.69, 29.1], [1.41, 11.41, 29.26], [4.62, 11.45, 29.28], [3.18, 1.74, 29.38], [4.37, 5.12, 29.63], [1.58, 5.07, 29.6], [0.03, 12.8, 29.73], [5.97, 6.46, 30.06], [1.53, 7.88, 30.28], [4.37, 7.94, 30.36], [3.0, 11.19, 30.42], [4.83, 1.35, 30.4], [1.51, 1.21, 30.22], [6.03, 9.23, 30.56], [2.88, 9.29, 30.66], [0.3, 2.32, 31.17], [1.39, 3.88, 31.27], [0.11, 12.37, 56.87], [1.72, 9.16, 56.87], [2.26, 11.53, 55.9], [5.6, 8.33, 55.9], [4.75, 10.96, 55.57], [3.12, 1.33, 55.57], [0.1, 1.24, 53.56], [1.73, 10.85, 53.56], [2.5, 8.32, 53.06], [5.37, 11.53, 53.06], [4.77, 9.06, 52.25], [3.09, 12.26, 52.25], [0.08, 12.24, 50.46], [1.75, 9.04, 50.46], [2.42, 11.56, 49.77], [5.44, 8.36, 49.77], [4.77, 10.88, 49.08], [3.09, 1.26, 49.08], [0.08, 1.26, 47.27], [1.75, 10.88, 47.27], [2.42, 8.35, 46.58], [5.44, 11.56, 46.58], [4.77, 9.03, 45.89], [3.09, 12.24, 45.89], [0.08, 12.24, 44.08], [1.75, 9.04, 44.08], [2.42, 11.56, 43.39], [5.44, 8.36, 43.39], [4.77, 10.88, 42.69], [3.09, 1.26, 42.69], [0.08, 1.26, 40.89], [1.75, 10.88, 40.89], [2.42, 8.35, 40.2], [5.44, 11.56, 40.2], [4.77, 9.03, 39.5], [3.09, 12.24, 39.5], [0.12, 12.22, 37.56], [1.79, 9.11, 37.66], [2.54, 11.71, 37.0], [5.46, 8.31, 37.23], [4.82, 10.76, 36.25], [3.16, 1.26, 36.16], [0.7, 1.41, 33.41], [1.77, 10.95, 34.18], [2.38, 8.53, 34.24], [5.33, 11.0, 33.75], [4.54, 8.75, 33.03], [3.38, 12.18, 32.85], [0.11, 5.96, 56.87], [1.72, 2.74, 56.87], [2.26, 5.12, 55.9], [5.6, 1.91, 55.9], [4.75, 4.54, 55.57], [3.12, 7.74, 55.57], [0.1, 7.65, 53.56], [1.73, 4.44, 53.56], [2.5, 1.9, 53.06], [5.37, 5.11, 53.06], [4.77, 2.64, 52.25], [3.09, 5.85, 52.25], [0.08, 5.83, 50.46], [1.75, 2.62, 50.46], [2.42, 5.15, 49.77], [5.44, 1.94, 49.77], [4.77, 4.47, 49.08], [3.09, 7.68, 49.08], [0.08, 7.67, 47.27], [1.75, 4.46, 47.27], [2.42, 1.94, 46.58], [5.44, 5.15, 46.58], [4.77, 2.62, 45.89], [3.09, 5.82, 45.89], [0.08, 5.83, 44.08], [1.75, 2.62, 44.08], [2.42, 5.15, 43.39], [5.44, 1.94, 43.39], [4.77, 4.47, 42.69], [3.09, 7.68, 42.69], [0.08, 7.67, 40.89], [1.75, 4.46, 40.89], [2.42, 1.94, 40.2], [5.44, 5.15, 40.2], [4.77, 2.62, 39.5], [3.09, 5.82, 39.5], [0.09, 5.83, 37.72], [1.75, 2.47, 37.63], [2.32, 4.89, 37.04], [5.34, 1.84, 37.21], [4.75, 4.41, 36.41], [3.15, 7.66, 36.39], [0.28, 7.28, 33.67], [1.96, 4.98, 34.59], [2.33, 3.18, 33.1], [5.66, 4.84, 34.17], [4.51, 3.84, 32.27], [2.94, 6.23, 31.56]], "relaxed_positions_A": [[4.23, 0.02, 7.13], [3.43, 1.43, 7.97], [5.87, 7.95, 7.55], [2.78, 7.93, 7.84], [4.62, 2.85, 8.14], [1.88, 2.59, 7.96], [0.03, 6.27, 8.45], [1.24, 9.32, 8.27], [4.45, 9.07, 8.35], [3.07, 4.15, 8.67], [3.0, 10.58, 8.46], [4.8, 11.73, 8.94], [1.49, 11.81, 9.26], [0.26, 2.42, 9.13], [1.62, 5.46, 9.15], [4.42, 5.56, 9.16], [3.1, 0.52, 9.61], [0.12, 0.47, 9.56], [2.97, 6.94, 9.79], [1.4, 8.35, 10.11], [4.49, 8.43, 10.21], [6.01, 9.9, 10.57], [3.02, 3.51, 10.62], [0.04, 3.5, 10.78], [1.43, 11.3, 11.19], [4.6, 11.35, 11.03], [3.03, 1.65, 11.26], [4.41, 4.95, 11.23], [1.64, 4.95, 11.24], [6.0, 12.73, 11.67], [6.02, 6.28, 11.62], [1.61, 7.58, 12.16], [4.39, 7.57, 12.17], [3.08, 10.94, 12.26], [4.62, 1.27, 12.26], [1.4, 1.27, 12.25], [6.01, 9.03, 12.59], [3.02, 9.02, 12.73], [0.0, 2.68, 12.86], [4.52, 4.15, 13.21], [1.51, 4.15, 13.21], [3.02, 5.63, 13.56], [0.0, 12.11, 13.68], [3.02, 12.08, 13.84], [4.43, 7.03, 14.15], [1.6, 7.03, 14.15], [0.0, 10.19, 14.17], [1.4, 0.71, 14.26], [4.63, 0.71, 14.26], [3.02, 8.44, 14.72], [3.02, 2.03, 14.72], [4.63, 3.34, 15.18], [1.4, 3.34, 15.18], [6.03, 6.69, 15.27], [1.6, 9.85, 15.3], [4.43, 9.85, 15.3], [3.02, 4.8, 15.61], [0.0, 4.77, 15.76], [3.02, 11.25, 15.89], [1.51, 12.73, 16.24], [4.52, 12.73, 16.24], [6.03, 1.37, 16.59], [3.02, 7.86, 16.72], [6.03, 7.83, 16.87], [1.41, 2.78, 17.18], [4.62, 2.78, 17.18], [3.02, 5.93, 17.21], [4.41, 9.28, 17.29], [1.62, 9.28, 17.29], [0.0, 4.19, 17.75], [0.0, 10.6, 17.75], [1.62, 11.92, 18.22], [4.41, 11.92, 18.22], [3.02, 2.44, 18.3], [4.62, 5.6, 18.33], [1.41, 5.6, 18.33], [0.0, 0.54, 18.64], [3.02, 0.52, 18.79], [0.0, 7.0, 18.92], [4.52, 8.47, 19.27], [1.51, 8.47, 19.27], [3.02, 9.95, 19.62], [0.0, 3.6, 19.75], [3.02, 3.58, 19.9], [4.43, 11.35, 20.21], [1.6, 11.35, 20.21], [0.0, 1.68, 20.24], [1.4, 5.03, 20.33], [4.63, 5.03, 20.33], [3.02, 12.76, 20.79], [3.02, 6.35, 20.79], [4.63, 7.67, 21.25], [1.4, 7.67, 21.25], [6.03, 11.01, 21.34], [1.6, 1.34, 21.36], [4.43, 1.34, 21.36], [3.02, 9.12, 21.67], [0.0, 9.09, 21.83], [3.02, 2.74, 21.95], [1.51, 4.22, 22.3], [4.52, 4.22, 22.3], [6.03, 5.69, 22.65], [3.02, 12.18, 22.78], [6.03, 12.15, 22.93], [1.41, 7.1, 23.25], [4.62, 7.1, 23.25], [3.02, 10.25, 23.27], [4.41, 0.77, 23.36], [1.62, 0.77, 23.36], [0.0, 8.51, 23.82], [0.0, 2.09, 23.82], [1.62, 3.41, 24.28], [4.41, 3.41, 24.28], [3.02, 6.76, 24.37], [4.62, 9.92, 24.39], [1.41, 9.92, 24.39], [0.0, 4.86, 24.7], [3.02, 4.84, 24.86], [0.0, 11.32, 24.98], [4.52, 12.79, 25.33], [1.51, 12.79, 25.33], [3.02, 1.44, 25.68], [6.02, 7.9, 25.82], [3.0, 7.85, 26.02], [4.42, 2.85, 26.28], [1.6, 2.84, 26.28], [6.03, 5.95, 26.37], [1.39, 9.34, 26.38], [4.62, 9.34, 26.37], [3.0, 4.25, 26.88], [3.01, 10.64, 26.82], [4.64, 12.0, 27.28], [1.42, 11.99, 27.3], [-0.02, 2.51, 27.45], [1.63, 5.7, 27.51], [4.37, 5.72, 27.51], [3.04, 0.63, 27.75], [6.06, 0.56, 27.82], [2.98, 7.1, 28.08], [1.44, 8.49, 28.37], [4.49, 8.54, 28.4], [6.02, 10.04, 28.66], [3.02, 3.71, 28.9], [5.98, 4.04, 28.65], [1.41, 11.39, 29.29], [4.59, 11.41, 29.22], [3.19, 1.75, 29.42], [4.42, 5.13, 29.46], [1.51, 5.05, 29.5], [-0.01, 12.76, 29.86], [5.97, 6.45, 29.92], [1.52, 7.86, 30.39], [4.36, 7.95, 30.41], [3.05, 11.25, 30.52], [5.08, 1.76, 30.04], [1.63, 1.09, 30.5], [6.0, 9.18, 30.55], [2.88, 9.28, 30.7], [0.35, 2.17, 31.38], [1.18, 3.81, 31.05], [0.27, 12.44, 56.87], [1.88, 9.23, 56.87], [2.41, 11.6, 55.9], [5.76, 8.4, 55.9], [4.9, 11.02, 55.57], [3.27, 1.4, 55.57], [0.25, 1.31, 53.56], [1.89, 10.92, 53.56], [2.66, 8.38, 53.06], [5.52, 11.6, 53.06], [4.92, 9.13, 52.25], [3.25, 12.33, 52.25], [0.23, 12.31, 50.47], [1.91, 9.11, 50.47], [2.58, 11.63, 49.77], [5.59, 8.43, 49.77], [4.92, 10.95, 49.08], [3.25, 1.33, 49.08], [0.23, 1.33, 47.28], [1.9, 10.95, 47.28], [2.57, 8.42, 46.58], [5.59, 11.63, 46.58], [4.92, 9.1, 45.89], [3.24, 12.31, 45.89], [0.23, 12.31, 44.08], [1.91, 9.11, 44.08], [2.58, 11.63, 43.39], [5.59, 8.43, 43.39], [4.92, 10.95, 42.7], [3.25, 1.33, 42.7], [0.23, 1.33, 40.89], [1.9, 10.95, 40.89], [2.57, 8.42, 40.2], [5.59, 11.63, 40.2], [4.92, 9.1, 39.51], [3.24, 12.31, 39.51], [0.3, 12.26, 37.47], [1.91, 9.18, 37.66], [2.42, 11.57, 36.28], [5.53, 8.48, 37.18], [4.9, 10.87, 36.16], [3.4, 1.36, 36.15], [0.85, 1.55, 33.85], [1.99, 10.84, 33.98], [2.36, 8.49, 34.22], [5.64, 10.99, 33.63], [4.67, 8.69, 33.09], [4.65, 12.56, 32.18], [0.27, 6.02, 56.87], [1.88, 2.81, 56.87], [2.41, 5.18, 55.9], [5.76, 1.98, 55.9], [4.9, 4.61, 55.57], [3.27, 7.81, 55.57], [0.25, 7.72, 53.56], [1.89, 4.51, 53.56], [2.66, 1.97, 53.06], [5.52, 5.18, 53.06], [4.92, 2.71, 52.25], [3.25, 5.92, 52.25], [0.23, 5.9, 50.47], [1.91, 2.69, 50.47], [2.58, 5.22, 49.77], [5.59, 2.01, 49.77], [4.92, 4.54, 49.08], [3.25, 7.75, 49.08], [0.23, 7.74, 47.28], [1.9, 4.53, 47.28], [2.57, 2.01, 46.58], [5.59, 5.22, 46.58], [4.92, 2.69, 45.89], [3.24, 5.89, 45.89], [0.23, 5.9, 44.08], [1.91, 2.69, 44.08], [2.58, 5.22, 43.39], [5.59, 2.01, 43.39], [4.92, 4.54, 42.7], [3.25, 7.75, 42.7], [0.23, 7.74, 40.89], [1.9, 4.53, 40.89], [2.57, 2.01, 40.2], [5.59, 5.22, 40.2], [4.92, 2.69, 39.51], [3.24, 5.89, 39.51], [0.2, 5.94, 37.7], [1.97, 2.57, 37.63], [2.46, 5.08, 37.01], [5.6, 1.92, 37.21], [4.93, 4.42, 36.45], [3.23, 7.68, 36.38], [0.55, 7.24, 33.07], [2.14, 4.99, 34.61], [2.89, 2.77, 33.99], [6.07, 3.97, 34.25], [4.49, 3.68, 32.42], [3.02, 6.07, 31.47]], "largest_force_eV_per_A": 0.061}, "notes_on_the_results": {"warnings": ["Alone, the slab of Mg₃Nb₆O₁₁ has states deep in its gap, as a face that isn't fully reconstructed does. Its bare levels, the dipole and the work may therefore be far from a real surface's, and so may the line-up where the crystals hardly bond.", "The joined cell has next to no gap in r²SCAN, so the offsets depend on how the states there are filled.", "The joined cell has rearranged, moving an atom of Se in ZnSe₂ by 1.7 Å, and another search could end elsewhere.", "The crystals have begun to react or mix, and the values include that. These atoms have lost at least half of their shortest bonds to their own crystal, and are bonded to the other: 3 Se of ZnSe₂ (from Zn to Nb) and 1 Se of ZnSe₂ (from Se to Mg)."]}, "run_times": ["structure search with the learned potential PET-MAD and D3 (256 atoms): 741 s on 16 vCPUs (AMD EPYC).", "r²SCAN+rVV10 potentials and edges of a bulk crystal in our DFT code, 2 runs (12 to 20 atoms): 4 to 6 s each on 16 vCPUs (AMD EPYC).", "HSE06 band edges of a bulk crystal in our DFT code, 2 runs (12 to 20 atoms): 12 to 35 s each on 16 vCPUs (AMD EPYC, Intel Xeon).", "r²SCAN+rVV10 relaxation of a slab in our DFT code, 5 runs (96 to 256 atoms): 375 to 4,343 s each on 16 vCPUs (AMD EPYC, Intel Xeon).", "r²SCAN+rVV10 single point of a slab in our DFT code, 3 runs (96 to 256 atoms): 131 to 782 s each on 16 vCPUs (AMD EPYC, Intel Xeon).", "r²SCAN+rVV10 relaxation of a slab in our DFT code, with no result as it stopped with an error, 2 runs: 1,607 to 4,110 s each on 16 vCPUs (AMD EPYC)."]}